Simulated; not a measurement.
{"material": "amorphous As₂₁Ga₁₃Te₆₆", "family": "chalcogenide glasses", "design": {"Ge": 0, "As": 21, "Sb": 0, "Si": 0, "Ga": 13, "chalcogens": {"Te": 100}}, "nominal_atomic_percent": {"As": 21, "Ga": 13, "Te": 66.0}, "method": "One small cell of this glass, which a learned potential quenched from the melt. r²SCAN-D3 in the DFT code relaxed the atoms without spin, in a cell whose volume the potential had set, and HSE06 was run on the result. A gap lies between a cell's highest filled and lowest empty levels at Γ. The gap without tail states leaves about four orbitals per hundred atoms out of each band. The formation energy is from the elements' crystals, with no correction. The quench is many orders of magnitude faster than any real melt's, and the glass has no hydrogen or pores, so a deposited film may be denser or lighter. This composition may crystallise or unmix when it is really melted. In tests r²SCAN-D3 lowered the potential's resting cells by 20 to 75 meV/atom, so the potential's structures are approximate.", "check_against_measurements": "None of these values has been checked against measurements.", "atoms_in_the_cell": {"As": 17, "Ga": 11, "Te": 54}, "shows_crystalline_order": false, "formation_energy_ev_per_atom": -0.02, "r2scan_gap_ev": 0.331, "r2scan_gap_without_tail_states_ev": 0.861, "hse06_gap_ev": 0.412, "hse06_gap_without_tail_states_ev": 1.171, "relaxation": {"converged": true, "steps": 17, "energy_change_ev": -2.796, "largest_force_left_ev_per_angstrom": 0.058}, "structure_from_the_learned_potential": {"cubic_cell_side_angstrom": 14.034, "positions_angstrom": {"As": [[6.187, 10.952, 3.51], [3.061, 12.74, 2.148], [3.06, 4.791, 10.796], [12.535, 1.343, 8.143], [3.18, 5.069, 8.256], [5.515, 8.292, 5.796], [10.242, 3.432, 3.228], [2.268, 10.752, 13.399], [6.628, 4.037, 11.656], [11.318, 0.06, 1.337], [10.249, 2.296, 0.974], [9.233, 10.75, 2.37], [5.701, 12.923, 10.547], [2.877, 13.167, 13.702], [3.748, 6.712, 2.983], [7.255, 10.072, 5.596], [11.738, 3.642, 7.725]], "Ga": [[7.304, 11.75, 7.487], [8.678, 11.308, 0.035], [7.591, 0.612, 2.887], [13.84, 13.503, 11.407], [11.127, 8.533, 0.131], [6.137, 7.066, 9.122], [0.669, 8.052, 8.72], [0.718, 2.065, 9.047], [11.449, 5.396, 13.566], [12.185, 4.846, 9.872], [8.048, 1.228, 8.304]], "Te": [[5.664, 1.566, 7.221], [0.422, 3.877, 10.984], [9.134, 3.605, 7.994], [12.61, 3.286, 0.495], [6.393, 6.582, 3.152], [11.763, 10.281, 1.895], [13.933, 3.772, 4.621], [6.766, 1.166, 0.452], [10.109, 4.729, 11.491], [13.316, 10.953, 11.798], [2.35, 2.858, 7.129], [1.371, 13.704, 5.608], [13.631, 11.822, 4.6], [4.911, 12.974, 7.879], [7.347, 10.936, 9.992], [12.25, 7.399, 9.251], [13.121, 7.325, 13.081], [6.156, 12.089, 13.908], [9.911, 6.548, 1.5], [9.247, 9.267, 12.471], [7.641, 0.694, 10.814], [9.311, 13.361, 7.126], [1.041, 11.041, 2.177], [5.769, 13.403, 4.292], [3.228, 10.452, 10.873], [3.159, 6.905, 0.414], [5.736, 4.912, 7.681], [9.812, 13.169, 3.361], [1.872, 13.927, 9.907], [2.124, 7.876, 10.921], [7.389, 7.858, 0.865], [0.536, 0.331, 13.756], [7.929, 2.807, 4.252], [3.937, 9.916, 4.464], [11.144, 10.767, 10.129], [4.416, 2.593, 11.223], [9.139, 6.667, 6.456], [8.654, 7.789, 8.922], [4.651, 9.657, 0.161], [4.604, 8.985, 8.178], [11.93, 1.827, 4.48], [12.902, 5.932, 3.168], [12.45, 11.403, 7.604], [1.002, 10.609, 8.067], [10.149, 13.262, 13.196], [13.242, 7.986, 4.977], [5.73, 6.526, 11.645], [1.848, 0.827, 3.133], [3.311, 4.11, 2.988], [1.291, 6.835, 6.466], [2.019, 4.28, 0.57], [9.686, 9.117, 5.226], [6.761, 3.959, 0.278], [11.75, 0.864, 10.578]]}}, "structure_relaxed_by_dft": {"cubic_cell_side_angstrom": 14.034, "positions_angstrom": {"As": [[6.068, 10.864, 3.552], [3.162, 12.786, 1.941], [2.916, 4.797, 10.829], [12.175, 1.517, 7.988], [2.955, 5.133, 8.246], [5.539, 8.167, 5.917], [10.558, 3.467, 3.647], [2.477, 10.521, 13.54], [6.48, 3.816, 11.748], [11.367, 0.232, 1.389], [10.541, 2.619, 1.316], [9.247, 10.956, 2.396], [5.681, 12.421, 10.618], [2.864, 12.998, 13.499], [4.201, 6.273, 3.173], [7.191, 9.968, 5.6], [11.223, 3.765, 7.686]], "Ga": [[7.246, 11.586, 7.511], [8.929, 11.342, 14.0], [7.389, 0.77, 2.962], [13.78, 13.598, 11.192], [11.463, 8.609, 0.33], [6.133, 6.735, 9.06], [0.375, 8.163, 8.287], [0.338, 2.166, 8.877], [11.856, 5.448, 13.617], [12.0, 5.062, 9.709], [7.724, 1.162, 8.387]], "Te": [[5.242, 1.371, 7.509], [0.255, 3.923, 10.827], [8.739, 3.566, 8.56], [12.992, 3.411, 0.851], [6.748, 6.904, 3.261], [11.826, 10.542, 2.072], [0.041, 4.377, 5.068], [6.339, 1.254, 0.598], [10.351, 4.614, 11.714], [12.917, 11.117, 11.31], [1.994, 3.028, 7.011], [1.663, 13.938, 5.423], [13.677, 12.47, 4.216], [4.846, 12.619, 7.926], [7.398, 10.506, 9.921], [12.067, 7.639, 9.172], [13.629, 7.422, 13.535], [6.342, 11.949, 13.694], [10.321, 6.555, 1.672], [9.69, 9.288, 12.581], [7.293, 0.421, 10.886], [9.079, 13.379, 7.055], [1.354, 10.932, 2.586], [5.779, 13.348, 4.428], [2.021, 10.608, 10.919], [3.712, 5.963, 0.653], [5.412, 4.704, 7.498], [9.695, 13.409, 3.26], [1.654, 0.022, 9.518], [1.878, 7.914, 10.529], [7.745, 7.75, 0.751], [0.49, 0.044, 13.679], [8.1, 2.867, 4.343], [3.867, 9.756, 4.628], [10.805, 12.062, 9.645], [4.121, 2.564, 11.37], [8.954, 6.527, 6.345], [8.651, 7.411, 8.928], [4.96, 9.528, 13.871], [4.52, 8.684, 8.316], [12.561, 1.99, 4.62], [13.308, 6.137, 2.756], [12.23, 11.749, 7.217], [0.698, 10.699, 7.674], [9.848, 13.727, 13.348], [13.525, 8.311, 4.556], [5.62, 6.288, 11.584], [1.677, 0.809, 2.706], [4.208, 3.644, 3.743], [1.521, 7.112, 6.112], [2.902, 3.256, 1.36], [9.534, 8.87, 5.048], [6.927, 3.944, 0.362], [11.482, 0.872, 10.449]]}}, "run_times": ["a learned potential's quench at 0.5 K/ps in LAMMPS, 4 melts to a run, 4 runs (400 atoms): 4,059 to 4,099 s each on 4 vCPUs (Intel Xeon).", "a learned potential's quench of 6 small cells in LAMMPS (82 atoms): 199 s on 4 vCPUs (AMD EPYC).", "r²SCAN-D3 relaxation, 6 runs (77 to 82 atoms): 182 to 665 s each on 16 vCPUs (AMD EPYC, Intel Xeon).", "r²SCAN-D3 single point, 6 runs (77 to 82 atoms): 10 to 62 s each on 16 vCPUs (AMD EPYC, Intel Xeon).", "HSE06 single point, 6 runs (77 to 82 atoms): 24 to 109 s each on 16 vCPUs (AMD EPYC, Intel Xeon)."]}